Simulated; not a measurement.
{"property": "nucleation of a metal on a surface: a small cluster, flat against heaped", "metal": "Fe", "atoms": 5, "substrate": "a free monolayer of MoS₂, with one top S in 16 missing", "series": ["Fe clusters on a free monolayer of MoS₂, with one top S in 16 missing, by the number of atoms", "Clusters of 5 atoms on a free monolayer of MoS₂, with one top S in 16 missing, by the metal", "Clusters of 5 Fe atoms, by the substrate"], "slab": "The sheet has the bulk crystal's lattice, and one atom is held so that it can't drift. Its cell has 47 atoms.", "method": "Plane-wave PAW DFT in our DFT code, with a dipole correction, a 2×2 k-mesh and 0.03 eV of Gaussian smearing, from which the energies are extrapolated to none. r²SCAN+rVV10 (cutoff 510 eV) chose the structures. PBEsol (420 eV) and rev-vdW-DF2 (420 eV) relaxed those again wherever they give a value, with no wider search. All are on r²SCAN+rVV10's lattice. In our DFT code each final energy had a search for lower electronic states with collinear spins, which doesn't try every magnetic order. There is no spin–orbit, zero-point or thermal term, and no vibrations were calculated. The free atom is in each method's lowest state, which needn't be the real atom's.", "search": "The learned potentials PET-MAD-S v1.6.0 and PET-OMat-S v1.0.0 (with D3) and a third one relaxed 510 random, grown and altered starts, and any that split or came within 4.3 Å of its periodic image was dropped. r²SCAN+rVV10 at 450 eV on a 1×1 k-mesh shifted off Γ began to relax 26 of their low structures, and went on with 8, of which 4 had the full settings. A potential also chose some of the relaxations' steps, but every structure here ends on DFT's own forces (at most 0.06 eV/Å, or 0.08 in the other relaxed methods).", "definitions": "A cluster is heaped if an atom sits on top of others, or stands over 1.2 Å above one and clearly further from the slab, so an upright one counts. Any other is called flat, and can be tilted, puckered or even three-dimensional. Either may be a saddle. One under which a bond of the slab has parted counts apart, as reacted. Reactions, alloying and defects weren't searched for. But for their difference, the energies are of the lower of flat and heaped, and a positive binding is a gain.", "known_errors": "This method missed our own marks against measurements. In r²SCAN+rVV10, dimers' binding on metals had a median error of 47% (0.09 eV; always guessing the measured median gives 34%), too strong in 6 of 14, with the right sign in 10 of 11 changes over 0.1 eV. Lone atoms' binding, nearly all on metals, had a median error of 26% (0.53 eV; always guessing the measured median gives 15%), too strong in 21 of 26, with the right sign in 48 of 62 changes over 0.1 eV. Whether the flat cluster of six is the lower gave the observed wetting in 50 of 59 pairs, and wrongly said 'wets' in 9 and 'does not wet' in 0, while guessing that metals alone are wetted gets 50. No nitride, silica or passivated face was among these. A search of twice the effort from another seed, on 25 random pairs of this sort, ended over 0.1 eV lower for 8 of 129 structures and as much higher for 1 (by at most 1.2 eV, or 11% of that one's binding against free atoms). It found 6 forms that the first hadn't, and missed 3. With a denser mesh (and a metal one layer thicker) or a wider sheet, the binding per atom of 12 clusters of four against free atoms moved by at most 0.09 eV (2%). Heaped less flat moved by at most 0.11 eV (10% of its mean size), but for one case whose new search missed the lowest heap, by 2.0 eV.", "doubts": ["The lone adatom sits in the cell's one vacancy, so a binding against lone adatoms or smaller clusters sets one cluster on one vacancy against parts that each have their own. It's far weaker than the binding of an atom that arrives over the perfect sheet, and a negative value doesn't mean that the atoms repel.", "Some of these results are doubtful; see the notes after them."], "note": "Its flat form's atoms differ in height by 1.3 Å, so that form isn't a level layer.", "energies_eV": {"heaped less flat, for the whole cluster (positive if flat is lower)": {"r²SCAN+rVV10": -1.37, "PBEsol": -1.13, "rev-vdW-DF2": -1.18}, "binding per atom, against lone adatoms": {"r²SCAN+rVV10": -0.32, "PBEsol": -0.02, "rev-vdW-DF2": -0.16}, "binding of the last atom, against a lone adatom": {"r²SCAN+rVV10": -0.15, "PBEsol": 0.11, "rev-vdW-DF2": -0.14}, "energy per atom over the bulk metal": {"r²SCAN+rVV10": 1.44, "PBEsol": 1.46, "rev-vdW-DF2": 1.44}, "binding per atom, against free atoms": {"r²SCAN+rVV10": 3.44, "PBEsol": 4.2, "rev-vdW-DF2": 3.6}, "binding against two clusters, of 3 and 2 atoms": {"r²SCAN+rVV10": 0.73, "PBEsol": 0.21, "rev-vdW-DF2": 0.46}}, "agreement_on_the_sign": {"heaped less flat, for the whole cluster (positive if flat is lower)": "all 3 methods agree", "binding per atom, against lone adatoms": "too close to tell, as a value is within 0.04 eV of zero"}, "reacted_over_the_lowest_intact_in_r²SCAN+rVV10_eV": 0.03, "structures_in_r²SCAN+rVV10": {"surface_cell_ang": [[12.69, 0.0], [-6.35, 10.99]], "flat": {"shape": "three-dimensional", "raised_atoms": 0, "distances_between_neighbours_ang": [2.28, 2.33, 2.36, 2.37, 2.42, 2.43, 2.44], "each_atom's_nearest_in_the_slab_ang": ["S 2.21, S 2.27", "S 2.29", "Mo 2.55, Mo 2.61, S 2.65, S 2.75, Mo 2.90", "S 2.22, S 2.53", "S 2.15, S 2.19"], "heights_over_the_clean_slab's_highest_atom_but_H_ang": [1.26, 1.52, 0.2, 1.4, 0.96], "largest_move_of_a_slab_atom_but_H_ang": 0.29, "bader_charge_e": 1.84, "atoms'_Hirshfeld_moments_muB": [2.9, 3.2, 2.9, 3.1, 2.9], "moment_of_the_cell_muB": 16.0, "highest_filled_and_lowest_empty_level_on_the_mesh_from_the_vacuum_eV": [-4.2, -3.92], "binding_within_the_cluster_lifted_off_and_frozen_eV": 9.03, "binding_of_that_frozen_cluster_to_the_slab_eV": 6.81, "distance_to_its_periodic_image_ang": 8.0, "atoms_from_its_middle_ang": ["Fe 1.97 -1.45 0.19", "Fe 0.68 0.51 0.45", "Fe -1.33 0.20 -0.87", "Fe -0.44 -1.58 0.34", "Fe -0.88 2.31 -0.11"], "nearest_slab_atoms_ang": ["S 0.81 3.17 -1.12", "S -2.56 3.16 -1.22", "S 0.74 -2.55 -1.27", "S 2.36 0.38 -1.10", "S -2.35 -2.33 -1.13", "S 3.91 -2.39 -1.15", "Mo -2.50 1.32 -2.84", "Mo -0.82 -1.48 -2.79", "S -3.95 0.39 -1.17", "Mo 0.70 1.26 -2.64", "Mo 2.34 -1.47 -2.75", "Mo -0.85 4.06 -2.71"]}, "heaped": {"shape": "three-dimensional", "raised_atoms": 1, "distances_between_neighbours_ang": [2.3, 2.3, 2.33, 2.33, 2.34, 2.34, 2.48, 2.49, 2.56], "each_atom's_nearest_in_the_slab_ang": ["S 4.04", "S 2.30, S 2.30", "S 2.25, S 2.34", "S 2.24, S 2.34", "S 2.24, S 2.24"], "heights_over_the_clean_slab's_highest_atom_but_H_ang": [2.62, 0.53, 0.7, 0.7, 1.54], "largest_move_of_a_slab_atom_but_H_ang": 0.28, "bader_charge_e": 1.56, "atoms'_Hirshfeld_moments_muB": [3.3, 2.8, 2.7, 2.7, 2.8], "moment_of_the_cell_muB": 16.0, "highest_filled_and_lowest_empty_level_on_the_mesh_from_the_vacuum_eV": [-4.18, -3.67], "binding_within_the_cluster_lifted_off_and_frozen_eV": 10.73, "binding_of_that_frozen_cluster_to_the_slab_eV": 6.48, "distance_to_its_periodic_image_ang": 9.7, "atoms_from_its_middle_ang": ["Fe 0.00 0.33 1.41", "Fe 0.00 1.80 -0.69", "Fe 1.25 -0.12 -0.52", "Fe -1.25 -0.12 -0.52", "Fe 0.00 -1.90 0.32"], "nearest_slab_atoms_ang": ["S -1.63 -2.35 -1.14", "S 1.63 -2.35 -1.14", "S -3.27 0.56 -1.21", "S 3.27 0.56 -1.21", "S -1.63 3.33 -1.22", "S 1.63 3.33 -1.22", "Mo 1.65 1.48 -2.81", "Mo -1.65 1.48 -2.81", "Mo 0.00 -1.36 -2.73", "Mo 0.00 4.20 -2.81", "Mo -3.19 -1.29 -2.78", "Mo 3.19 -1.29 -2.78"]}, "reacted": {"shape": "planar", "distances_between_neighbours_ang": [2.28, 2.29, 2.41, 2.46, 2.59, 2.68], "each_atom's_nearest_in_the_slab_ang": ["S 2.37, Mo 2.60, S 2.66, Mo 2.70", "S 2.09, S 2.20", "S 2.23, S 2.27, S 2.35", "S 2.24, S 2.33, S 2.33", "S 2.51, Mo 2.53, S 2.61, Mo 2.64, Mo 2.81, S 2.81"], "heights_over_the_clean_slab's_highest_atom_but_H_ang": [0.36, 0.42, 1.27, 1.54, 0.21], "slab_bonds_parted": {"Mo–S": 5}, "largest_move_of_a_slab_atom_but_H_ang": 2.71, "bader_charge_e": 2.38, "atoms'_Hirshfeld_moments_muB": [2.7, 2.4, 2.9, 2.9, 2.9], "moment_of_the_cell_muB": 12.0, "highest_filled_and_lowest_empty_level_on_the_mesh_from_the_vacuum_eV": [-4.86, -4.64], "distance_to_its_periodic_image_ang": 8.2, "atoms_from_its_middle_ang": ["Fe 1.24 0.03 -0.40", "Fe 0.89 2.46 -0.34", "Fe -1.67 -1.31 0.51", "Fe -0.56 1.11 0.79", "Fe 0.10 -2.30 -0.55"], "nearest_slab_atoms_ang": ["S -0.88 3.37 0.32", "S 2.90 3.23 -0.76", "S 0.27 -0.92 1.54", "S -1.96 0.49 -0.85", "S -3.41 -2.26 -0.73", "Mo 1.27 -1.37 -2.59", "Mo -0.21 1.28 -2.30", "S 2.70 -2.16 -0.83", "Mo -0.32 -4.07 -2.46", "Mo 1.36 4.18 -2.33", "Mo -1.84 -1.38 -2.36", "S 1.19 -4.88 -0.79", "Mo 2.81 1.38 -2.38", "S 4.32 0.48 -0.78", "S -1.85 -4.94 -0.82"]}}, "lone_adatom": {"binding_against_the_free_atom_eV": {"r²SCAN+rVV10": 3.76, "PBEsol": 4.22, "rev-vdW-DF2": 3.75}, "in_r²SCAN+rVV10": {"each_atom's_nearest_in_the_slab_ang": ["Mo 2.56, Mo 2.56, Mo 2.67, S 2.88, S 2.89"], "heights_over_the_clean_slab's_highest_atom_but_H_ang": [0.2], "largest_move_of_a_slab_atom_but_H_ang": 0.17, "bader_charge_e": 0.49, "atoms'_Hirshfeld_moments_muB": [3.3], "moment_of_the_cell_muB": 4.0, "highest_filled_and_lowest_empty_level_on_the_mesh_from_the_vacuum_eV": [-4.87, -4.51]}}, "free_atom's_unpaired_electrons": {"r²SCAN+rVV10": 4.0, "PBEsol": 4.0, "rev-vdW-DF2": 4.0, "HSE06+D3(BJ)": 4.0, "r²SCAN+rVV10 in VASP": 4.0}, "bulk_metal_cohesive_energy_eV": {"r²SCAN+rVV10": 4.88, "PBEsol": 5.66, "rev-vdW-DF2": 5.03}, "clean_slab_in_r²SCAN+rVV10": {"band_edges_from_the_vacuum_on_a_3x3_mesh_through_Gamma_eV": [-6.02, -4.85]}, "other_runs": "Those of the lone adatom, the clean slab and the other references are in this pair's record of two atoms, and each smaller cluster's in its own.", "notes_on_the_results": {"doubts": ["With 3 and 4 Fe a reacted structure lies lower in r²SCAN+rVV10, so the intact ones that the energies use are only metastable.", "The program questioned the state or energy of the flat cluster of 4 in HSE06+D3(BJ) (dispersion_reference_change)."]}, "run_times": ["relaxations with a learned potential, and not DFT, 5 runs (52 atoms): 1 to 32 s each on one shared H100.", "search for a cluster's structures on the learned potential PET-MAD-S v1.6.0 (52 atoms): 296 s on 8 vCPUs (Intel Xeon).", "search for a cluster's structures on the learned potential PET-OMat-S v1.0.0 (52 atoms): 183 s on 8 vCPUs (Intel Xeon).", "r²SCAN+rVV10 points of a first look at a cluster, in our DFT code, 11 runs (52 atoms): 11 to 16 s each on one H100.", "r²SCAN+rVV10 points of a first look at a cluster (first steps chosen on PET-MAD-S v1.6.0, corrected to them), in our DFT code, 10 runs (52 atoms): 18 to 27 s each on one H100.", "r²SCAN+rVV10 points of a first look at a cluster (first steps chosen on PET-OMat-S v1.0.0, corrected to them), in our DFT code, 5 runs (52 atoms): 17 to 27 s each on one H100.", "r²SCAN+rVV10 points that relax a cluster (first steps chosen on PET-MAD-S v1.6.0, corrected to them), in our DFT code, 5 runs (52 atoms): 31 to 54 s each on one H100.", "r²SCAN+rVV10 points that relax a cluster (first steps chosen on PET-OMat-S v1.0.0, corrected to them), in our DFT code, 2 runs (52 atoms): 16 to 20 s each on one H100.", "r²SCAN+rVV10 points that relax a cluster, in our DFT code (52 atoms): 36 s on one H100.", "r²SCAN+rVV10 points that relax a cluster, with the search for lower states, in our DFT code (52 atoms): 39 s on one H100.", "r²SCAN+rVV10 points that relax a cluster, with the search for lower states (first steps chosen on PET-OMat-S v1.0.0, corrected to them), in our DFT code, 2 runs (52 atoms): 49 to 74 s each on one H100.", "r²SCAN+rVV10 points that relax a cluster, with the search for lower states (first steps chosen on PET-MAD-S v1.6.0, corrected to them), in our DFT code (52 atoms): 55 s on one H100.", "PBEsol points that relax a cluster, with the search for lower states, in our DFT code (52 atoms): 38 s on one H100.", "rev-vdW-DF2 points that relax a cluster, with the search for lower states, in our DFT code (52 atoms): 50 s on one H100.", "r²SCAN+rVV10 single points of a cluster lifted off its slab, with the search for lower states, in our DFT code, 2 runs (5 atoms): 30 to 36 s each on one H100.", "PBEsol points that relax a cluster, with the search for lower states (first steps chosen on PET-OMat-S v1.0.0, corrected to them), in our DFT code (52 atoms): 35 s on one H100.", "rev-vdW-DF2 points that relax a cluster, with the search for lower states (first steps chosen on PET-OMat-S v1.0.0, corrected to them), in our DFT code (52 atoms): 34 s on one H100."]}